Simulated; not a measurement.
{"series": "Reactions of SiH2I2 in the gas: abstraction at Si–I", "what_changes": "the other molecule", "about": "These values are gathered from the members' own records, and the series may have further members that aren't given here. A pair of members is compared in the methods that have both. The methods disagree on it if two put it in opposite orders, each by more than any stated margin, and it's otherwise too close to tell if one is within that margin. Signs are counted likewise. A percentage is null where the mean size is within the margin. Agreement between methods doesn't show that they're right.", "quantities": [{"quantity": "the reaction's enthalpy at 298 K, in kJ/mol", "methods_and_checks": ["Single points in def2-TZVPD in PySCF, on ωB97X-D3(BJ) structures (or in a few cases ωB97X-V's) that the learned potential OrbMol-v2 proposed, with harmonic thermal terms. Each is one reaction of free molecules in the gas, which was listed by rule, and the pair may react faster in another way. Against measurements on small molecules, ωB97M-V missed three of our five marks. Its reaction enthalpies are off by 7 kJ/mol on average (8%) in 27 cases with no transition metal, which passed, and by 20 (24%) in 14 with one, which missed. Its 16 rates of abstraction are off threefold on average, which passed. Its 12 other rates are off twentyfold, and their changes between like cases by 106%, which missed. The worst are its only two of transition metals: Ti(NMe2)4 with NH3 is ten million times too slow, for no known reason, and Fe(CO)4 with H2, which changes spin, 20,000 times too fast. Its 20 activation energies are off by 7 kJ/mol (42%), which missed. In that order CCSD(T), which lacks that Ti case, is off by 6%, 16%, elevenfold, eightfold and 21%. Four more cases have no calculated rate. Nearly all the rates are of silanes and germanes, and none is of Mo, W, Ru, Rh or Ir, nor of an exchange between centres, a silylation, an addition to an oxo or a transfer of O."], "members": [{"member": "SiH2I2 + CH3 → SiH2I + CH3I", "ωB97M-V": 67.7, "PW6B95-D3(BJ)": 61.7, "PBE0-D3(BJ)": 62.8, "r²SCAN-D4": 70.4}, {"member": "SiH2I2 + GeH3 → SiH2I + GeH3I", "ωB97M-V": 23.9, "PW6B95-D3(BJ)": 14.8, "PBE0-D3(BJ)": 14.0, "r²SCAN-D4": 13.2}, {"member": "SiH2I2 + H → SiH2I + HI", "ωB97M-V": 8.4, "PW6B95-D3(BJ)": 4.6, "PBE0-D3(BJ)": 8.1, "r²SCAN-D4": -3.3}, {"member": "SiH2I2 + SiCl3 → SiH2I + SiCl3I", "ωB97M-V": -2.6, "PW6B95-D3(BJ)": 1.2, "PBE0-D3(BJ)": 0.2, "r²SCAN-D4": 1.0}, {"member": "SiH2I2 + SiH3 → SiH2I + SiH3I", "ωB97M-V": -8.4, "PW6B95-D3(BJ)": -10.0, "PBE0-D3(BJ)": -8.3, "r²SCAN-D4": -8.5}], "agreement": {"margin": 4.0, "all methods": {"on_each_member's_sign": {"agree": 3, "disagree": 0, "too_close_to_tell": 2}, "on_each_pair's_order": {"agree": 9, "disagree": 1}}, "PW6B95-D3(BJ) against ωB97M-V": {"on_each_member's_sign": {"agree": 4, "disagree": 0, "too_close_to_tell": 1}, "on_each_pair's_order": {"agree": 9, "disagree": 0, "too_close_to_tell": 1}, "mean_difference": -3.34, "mean_absolute_difference_as_percent_of_the_mean_size": 21.9, "mean_absolute_difference_in_changes_between_members_as_percent_of_their_mean_size": 16.9}, "PBE0-D3(BJ) against ωB97M-V": {"on_each_member's_sign": {"agree": 4, "disagree": 0, "too_close_to_tell": 1}, "on_each_pair's_order": {"agree": 10, "disagree": 0}, "mean_difference": -2.44, "mean_absolute_difference_as_percent_of_the_mean_size": 16.2, "mean_absolute_difference_in_changes_between_members_as_percent_of_their_mean_size": 17.0}, "r²SCAN-D4 against ωB97M-V": {"on_each_member's_sign": {"agree": 3, "disagree": 0, "too_close_to_tell": 2}, "on_each_pair's_order": {"agree": 9, "disagree": 1}, "mean_difference": -3.24, "mean_absolute_difference_as_percent_of_the_mean_size": 25.9, "mean_absolute_difference_in_changes_between_members_as_percent_of_their_mean_size": 24.6}}}, {"quantity": "the enthalpy of the fastest path's highest saddle over the free reactants at 298 K, in kJ/mol", "methods_and_checks": ["Single points in def2-TZVPD in PySCF, on ωB97X-D3(BJ) structures (or in a few cases ωB97X-V's) that the learned potential OrbMol-v2 proposed, with harmonic thermal terms. Each is one reaction of free molecules in the gas, which was listed by rule, and the pair may react faster in another way. Against measurements on small molecules, ωB97M-V missed three of our five marks. Its reaction enthalpies are off by 7 kJ/mol on average (8%) in 27 cases with no transition metal, which passed, and by 20 (24%) in 14 with one, which missed. Its 16 rates of abstraction are off threefold on average, which passed. Its 12 other rates are off twentyfold, and their changes between like cases by 106%, which missed. The worst are its only two of transition metals: Ti(NMe2)4 with NH3 is ten million times too slow, for no known reason, and Fe(CO)4 with H2, which changes spin, 20,000 times too fast. Its 20 activation energies are off by 7 kJ/mol (42%), which missed. In that order CCSD(T), which lacks that Ti case, is off by 6%, 16%, elevenfold, eightfold and 21%. Four more cases have no calculated rate. Nearly all the rates are of silanes and germanes, and none is of Mo, W, Ru, Rh or Ir, nor of an exchange between centres, a silylation, an addition to an oxo or a transfer of O."], "members": [{"member": "SiH2I2 + CH3 → SiH2I + CH3I", "ωB97M-V": 63.7, "PW6B95-D3(BJ)": 48.4, "PBE0-D3(BJ)": 46.5, "r²SCAN-D4": 52.6}, {"member": "SiH2I2 + GeH3 → SiH2I + GeH3I", "ωB97M-V": 30.9, "PW6B95-D3(BJ)": 10.0, "PBE0-D3(BJ)": 5.7, "r²SCAN-D4": 4.6}, {"member": "SiH2I2 + H → SiH2I + HI", "ωB97M-V": 22.7, "PW6B95-D3(BJ)": 6.8, "PBE0-D3(BJ)": 4.0, "r²SCAN-D4": -9.7}, {"member": "SiH2I2 + SiCl3 → SiH2I + SiCl3I", "ωB97M-V": 16.1, "PW6B95-D3(BJ)": 4.4, "PBE0-D3(BJ)": -0.9, "r²SCAN-D4": -0.5}, {"member": "SiH2I2 + SiH3 → SiH2I + SiH3I", "ωB97M-V": 22.6, "PW6B95-D3(BJ)": 6.0, "PBE0-D3(BJ)": 5.6, "r²SCAN-D4": 12.4}], "agreement": {"margin": 4.0, "all methods": {"on_each_member's_sign": {"agree": 3, "disagree": 1, "too_close_to_tell": 1}, "on_each_pair's_order": {"agree": 5, "disagree": 2, "too_close_to_tell": 3}}, "PW6B95-D3(BJ) against ωB97M-V": {"on_each_member's_sign": {"agree": 5, "disagree": 0}, "on_each_pair's_order": {"agree": 5, "disagree": 0, "too_close_to_tell": 5}, "mean_difference": -16.1, "mean_absolute_difference_as_percent_of_the_mean_size": 51.5, "mean_absolute_difference_in_changes_between_members_as_percent_of_their_mean_size": 19.0}, "PBE0-D3(BJ) against ωB97M-V": {"on_each_member's_sign": {"agree": 3, "disagree": 0, "too_close_to_tell": 2}, "on_each_pair's_order": {"agree": 7, "disagree": 0, "too_close_to_tell": 3}, "mean_difference": -19.0, "mean_absolute_difference_as_percent_of_the_mean_size": 61.0, "mean_absolute_difference_in_changes_between_members_as_percent_of_their_mean_size": 17.5}, "r²SCAN-D4 against ωB97M-V": {"on_each_member's_sign": {"agree": 3, "disagree": 1, "too_close_to_tell": 1}, "on_each_pair's_order": {"agree": 7, "disagree": 2, "too_close_to_tell": 1}, "mean_difference": -19.3, "mean_absolute_difference_as_percent_of_the_mean_size": 61.9, "mean_absolute_difference_in_changes_between_members_as_percent_of_their_mean_size": 57.6}}}]}